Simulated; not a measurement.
{"property": "nucleation of a metal on a surface: a small cluster, flat against heaped", "metal": "Rh", "atoms": 4, "substrate": "bare wurtzite ZnO(10-10)", "series": ["Rh clusters on bare wurtzite ZnO(10-10), by the number of atoms", "Clusters of 4 atoms on bare wurtzite ZnO(10-10), by the metal", "Clusters of 4 Rh atoms, by the substrate"], "slab": "The slab was cut from the bulk crystal, with 4 bilayers, of which the lowest 2 are held. Its back is bare and relaxed. Its cell has 128 atoms.", "method": "Plane-wave PAW DFT, with a dipole correction, a 2×2 k-mesh shifted off Γ and 0.03 eV of Gaussian smearing, from which the energies are extrapolated to none. r²SCAN+rVV10 (cutoff 570 eV) chose the structures. PBEsol (510 eV) and rev-vdW-DF2 (510 eV) relaxed those again wherever they give a value, with no wider search. All are on r²SCAN+rVV10's lattice. HSE06+D3(BJ) (510 eV) gives single points on r²SCAN+rVV10's structures. In the DFT code each final energy had a search for lower electronic states with collinear spins, which doesn't try every magnetic order. There is no spin–orbit, zero-point or thermal term, and no vibrations were calculated. The free atom is in each method's lowest state, which needn't be the real atom's.", "search": "The learned potentials PET-MAD-S v1.6.0 and PET-OMat-S v1.0.0 (with D3) and a third one relaxed 450 random, grown and altered starts, and any that split or came within 4.3 Å of its periodic image was dropped. r²SCAN+rVV10 at 450 eV on a 1×1 k-mesh shifted off Γ began to relax 20 of their low structures, and went on with 9, of which 5 had the full settings. A potential also chose some of the relaxations' steps, but every structure here ends on DFT's own forces (at most 0.06 eV/Å, or 0.08 in the other relaxed methods).", "definitions": "A cluster is heaped if an atom sits on top of others, or stands over 1.2 Å above one and clearly further from the slab, so an upright one counts. Any other is called flat, and can be tilted, puckered or even three-dimensional. Either may be a saddle. One under which a bond of the slab has parted counts apart, as reacted. Reactions, alloying and defects weren't searched for. But for their difference, the energies are of the lower of flat and heaped, and a positive binding is a gain.", "known_errors": "This method missed our own marks against measurements. In r²SCAN+rVV10, dimers' binding on metals had a median error of 47% (0.09 eV; always guessing the measured median gives 34%), too strong in 6 of 14, with the right sign in 10 of 11 changes over 0.1 eV. Lone atoms' binding, nearly all on metals, had a median error of 26% (0.53 eV; always guessing the measured median gives 15%), too strong in 21 of 26, with the right sign in 48 of 62 changes over 0.1 eV. Whether the flat cluster of six is the lower gave the observed wetting in 50 of 59 pairs, and wrongly said 'wets' in 9 and 'does not wet' in 0, while guessing that metals alone are wetted gets 50. No nitride, silica or passivated face was among these. A search of twice the effort from another seed, on 25 random pairs of this sort, ended over 0.1 eV lower for 8 of 129 structures and as much higher for 1 (by at most 1.2 eV, or 11% of that one's binding against free atoms). It found 6 forms that the first hadn't, and missed 3. With a denser mesh (and a metal one layer thicker) or a wider sheet, the binding per atom of 12 clusters of four against free atoms moved by at most 0.09 eV (2%). Heaped less flat moved by at most 0.11 eV (10% of its mean size), but for one case whose new search missed the lowest heap, by 2.0 eV.", "doubts": ["Some of these results are doubtful; see the notes after them."], "note": "Its flat form's atoms differ in height by 1.2 Å, so that form isn't a level layer.", "energies_eV": {"heaped less flat, for the whole cluster (positive if flat is lower)": {"r²SCAN+rVV10": -0.06, "PBEsol": -0.28, "rev-vdW-DF2": -0.16, "HSE06+D3(BJ)": -0.28}, "binding per atom, against lone adatoms": {"r²SCAN+rVV10": 1.27, "PBEsol": 1.56, "rev-vdW-DF2": 1.38, "HSE06+D3(BJ)": 1.08}, "binding of the last atom, against a lone adatom": {"r²SCAN+rVV10": 1.58, "PBEsol": 2.19, "rev-vdW-DF2": 1.87}, "energy per atom over the bulk metal": {"r²SCAN+rVV10": 2.17, "PBEsol": 2.36, "rev-vdW-DF2": 2.19}, "binding per atom, against free atoms": {"r²SCAN+rVV10": 3.61, "PBEsol": 4.31, "rev-vdW-DF2": 3.93, "HSE06+D3(BJ)": 3.07}, "binding against two clusters, of 2 and 2 atoms": {"r²SCAN+rVV10": 1.82, "PBEsol": 2.67, "rev-vdW-DF2": 2.16, "HSE06+D3(BJ)": 1.79}}, "agreement_on_the_sign": {"heaped less flat, for the whole cluster (positive if flat is lower)": "all 4 methods agree", "binding per atom, against lone adatoms": "all 4 methods agree"}, "changes_of_form": ["The methods' values for the heaped cluster are of unlike magnetic states, whose atoms' moments sum to 5.9 μB in r²SCAN+rVV10, 2.0 μB in PBEsol, 0.0 μB in rev-vdW-DF2 and 5.9 μB in HSE06+D3(BJ)."], "reacted_over_the_lowest_intact_in_r²SCAN+rVV10_eV": -0.02, "structures_in_r²SCAN+rVV10": {"surface_cell_ang": [[12.9, 0.0], [0.0, 10.39]], "flat": {"shape": "planar", "raised_atoms": 0, "distances_between_neighbours_ang": [2.33, 2.36, 2.41, 2.43], "each_atom's_nearest_in_the_slab_ang": ["O 2.38, Zn 2.54", "Zn 2.58", "O 2.10", "O 2.14"], "heights_over_the_clean_slab's_highest_atom_but_H_ang": [1.98, 2.73, 1.62, 1.55], "largest_move_of_a_slab_atom_but_H_ang": 0.53, "bader_charge_e": 0.3, "atoms'_Hirshfeld_moments_muB": [1.2, 1.2, 0.7, 0.8], "moment_of_the_cell_muB": 4.0, "highest_filled_and_lowest_empty_level_on_the_mesh_from_the_vacuum_eV": [-4.49, -4.0], "binding_within_the_cluster_lifted_off_and_frozen_eV": 8.85, "binding_of_that_frozen_cluster_to_the_slab_eV": 5.55, "distance_to_its_periodic_image_ang": 7.9, "atoms_from_its_middle_ang": ["Rh -0.89 1.43 0.00", "Rh 1.24 0.76 0.76", "Rh 1.02 -1.28 -0.35", "Rh -1.37 -0.91 -0.42"], "nearest_slab_atoms_ang": ["O 1.40 -2.58 -1.95", "O -1.83 -2.38 -1.91", "O -1.78 2.65 -1.84", "Zn -1.76 0.74 -2.28", "Zn 1.31 0.89 -1.81", "Zn -0.16 -1.71 -2.87", "Zn 3.01 -1.77 -2.79", "O -0.10 0.20 -3.14", "Zn -3.49 -1.78 -2.83", "O 1.41 2.81 -2.03"]}, "heaped": {"shape": "three-dimensional", "raised_atoms": 1, "distances_between_neighbours_ang": [2.41, 2.46, 2.47, 2.59, 2.7, 2.72], "each_atom's_nearest_in_the_slab_ang": ["Zn 2.53, Zn 2.54, O 2.82, O 2.83", "O 2.13", "O 2.13", "Zn 4.15"], "heights_over_the_clean_slab's_highest_atom_but_H_ang": [1.91, 1.67, 1.67, 3.65], "largest_move_of_a_slab_atom_but_H_ang": 0.39, "bader_charge_e": 0.33, "atoms'_Hirshfeld_moments_muB": [1.3, 1.5, 1.5, 1.5], "moment_of_the_cell_muB": 6.0, "highest_filled_and_lowest_empty_level_on_the_mesh_from_the_vacuum_eV": [-4.42, -3.85], "binding_within_the_cluster_lifted_off_and_frozen_eV": 9.09, "binding_of_that_frozen_cluster_to_the_slab_eV": 5.36, "distance_to_its_periodic_image_ang": 8.1, "atoms_from_its_middle_ang": ["Rh -0.01 1.60 -0.31", "Rh -1.30 -0.76 -0.55", "Rh 1.29 -0.77 -0.56", "Rh 0.02 -0.07 1.42"], "nearest_slab_atoms_ang": ["O 1.61 -2.09 -2.19", "O -1.62 -2.09 -2.18", "Zn -1.57 1.12 -2.25", "Zn 1.56 1.12 -2.24", "O -1.56 3.05 -2.17", "O 1.56 3.05 -2.17", "Zn 0.00 -1.38 -3.13", "O 0.00 0.52 -3.38", "Zn 3.26 -1.44 -3.08", "Zn -3.27 -1.44 -3.08"]}, "reacted": {"shape": "three-dimensional", "distances_between_neighbours_ang": [2.42, 2.43, 2.43, 2.45, 2.6], "each_atom's_nearest_in_the_slab_ang": ["Zn 2.57", "O 2.16, Zn 2.48", "O 1.98", "O 2.15"], "heights_over_the_clean_slab's_highest_atom_but_H_ang": [2.73, 1.86, 1.54, 1.57], "slab_bonds_parted": {"O–Zn": 1}, "largest_move_of_a_slab_atom_but_H_ang": 1.05, "bader_charge_e": 0.33, "atoms'_Hirshfeld_moments_muB": [1.0, 1.1, 0.7, 1.1], "moment_of_the_cell_muB": 4.0, "highest_filled_and_lowest_empty_level_on_the_mesh_from_the_vacuum_eV": [-4.68, -3.96], "distance_to_its_periodic_image_ang": 7.4, "atoms_from_its_middle_ang": ["Rh -0.77 -0.55 0.80", "Rh 1.04 0.80 -0.06", "Rh -1.25 1.54 -0.38", "Rh 0.98 -1.79 -0.35"], "nearest_slab_atoms_ang": ["O -1.55 2.97 -1.73", "O 1.74 -3.18 -1.80", "O 1.72 1.76 -1.88", "Zn -1.31 -0.52 -1.71", "Zn 1.71 -0.22 -2.22", "Zn 0.04 -2.76 -2.85", "Zn 0.14 2.53 -2.72", "O 0.06 -0.80 -3.10", "Zn -3.18 2.58 -2.77"]}}, "states_in_HSE06+D3(BJ)": {"flat": {"moment_of_the_cell_muB": 4.0, "highest_filled_and_lowest_empty_level_on_the_mesh_from_the_vacuum_eV": [-4.98, -3.52]}, "heaped": {"moment_of_the_cell_muB": 6.0, "highest_filled_and_lowest_empty_level_on_the_mesh_from_the_vacuum_eV": [-4.85, -3.39]}, "clean slab": {"band_edges_from_the_vacuum_on_a_2x2_mesh_through_Gamma_eV": [-6.7, -4.17]}, "D3's_part_of_heaped_less_flat_which_can_jump_with_coordination_eV": 0.12}, "lone_adatom": {"binding_against_the_free_atom_eV": {"r²SCAN+rVV10": 2.34, "PBEsol": 2.75, "rev-vdW-DF2": 2.55, "HSE06+D3(BJ)": 1.99}, "in_r²SCAN+rVV10": {"each_atom's_nearest_in_the_slab_ang": ["O 2.22, O 2.22"], "heights_over_the_clean_slab's_highest_atom_but_H_ang": [1.48], "largest_move_of_a_slab_atom_but_H_ang": 0.3, "bader_charge_e": 0.18, "atoms'_Hirshfeld_moments_muB": [1.2], "moment_of_the_cell_muB": 1.0, "highest_filled_and_lowest_empty_level_on_the_mesh_from_the_vacuum_eV": [-4.76, -4.04]}}, "free_atom's_unpaired_electrons": {"r²SCAN+rVV10": 3.0, "PBEsol": 3.0, "rev-vdW-DF2": 3.0, "HSE06+D3(BJ)": 3.0}, "bulk_metal_cohesive_energy_eV": {"r²SCAN+rVV10": 5.79, "PBEsol": 6.67, "rev-vdW-DF2": 6.11}, "clean_slab_in_r²SCAN+rVV10": {"band_edges_from_the_vacuum_on_a_2x2_mesh_through_Gamma_eV": [-5.91, -4.65]}, "other_runs": "Those of the lone adatom, the clean slab and the other references are in this pair's record of two atoms, and each smaller cluster's in its own.", "notes_on_the_results": {"doubts": ["The lone adatom is only metastable. A separate search found one that stretches or opens a bond of the surface, and is more strongly bound by 0.10 eV in r²SCAN+rVV10 (4% of its binding).", "With 2 Rh a reacted structure lies lower in r²SCAN+rVV10, so the intact ones that the energies use are only metastable."]}, "run_times": ["relaxations with a learned potential, and not DFT, 5 runs (132 atoms): 1 to 16 s each on one shared H100.", "search for a cluster's structures on the learned potential PET-MAD-S v1.6.0 (132 atoms): 654 s on 8 vCPUs (AMD EPYC).", "search for a cluster's structures on the learned potential PET-OMat-S v1.0.0 (132 atoms): 493 s on 8 vCPUs (AMD EPYC).", "r²SCAN+rVV10 points of a first look at a cluster, in the DFT code, 7 runs (132 atoms): 270 to 728 s each on 8 vCPUs (AMD EPYC, Intel Xeon).", "r²SCAN+rVV10 points of a first look at a cluster (first steps chosen on PET-MAD-S v1.6.0, corrected to them), in the DFT code, 7 runs (132 atoms): 278 to 531 s each on 8 vCPUs (AMD EPYC, Intel Xeon).", "r²SCAN+rVV10 points of a first look at a cluster (first steps chosen on PET-OMat-S v1.0.0, corrected to them), in the DFT code, 6 runs (132 atoms): 311 to 644 s each on 8 vCPUs (AMD EPYC, Intel Xeon).", "r²SCAN+rVV10 points that relax a cluster (first steps chosen on PET-MAD-S v1.6.0, corrected to them), in the DFT code, 3 runs (132 atoms): 110 to 565 s each on 8 vCPUs (AMD EPYC).", "r²SCAN+rVV10 points that relax a cluster, in the DFT code, 2 runs (132 atoms): 136 to 606 s each on 8 vCPUs (AMD EPYC, Intel Xeon).", "r²SCAN+rVV10 points that relax a cluster (first steps chosen on PET-OMat-S v1.0.0, corrected to them), in the DFT code, 4 runs (132 atoms): 107 to 300 s each on 8 vCPUs (AMD EPYC, Intel Xeon).", "r²SCAN+rVV10 points that relax a cluster, with the search for lower states (first steps chosen on PET-MAD-S v1.6.0, corrected to them), in the DFT code, 3 runs (132 atoms): 1,063 to 2,288 s each on 16 vCPUs (AMD EPYC, Intel Xeon).", "r²SCAN+rVV10 points that relax a cluster, with the search for lower states (first steps chosen on PET-OMat-S v1.0.0, corrected to them), in the DFT code, 2 runs (132 atoms): 1,028 to 4,230 s each on 16 vCPUs (AMD EPYC, Intel Xeon).", "PBEsol points that relax a cluster, with the search for lower states (first steps chosen on PET-MAD-S v1.6.0, corrected to them), in the DFT code (132 atoms): 3,872 s on 16 vCPUs (Intel Xeon).", "rev-vdW-DF2 points that relax a cluster, with the search for lower states (first steps chosen on PET-MAD-S v1.6.0, corrected to them), in the DFT code (132 atoms): 1,872 s on 16 vCPUs (Intel Xeon).", "HSE06+D3(BJ) single point of a cluster on its slab, with the search for lower states, in the DFT code (132 atoms): 27,189 s on 32 vCPUs (Intel Xeon).", "r²SCAN+rVV10 single points of a cluster lifted off its slab, with the search for lower states, in the DFT code, 2 runs (4 atoms): 1,917 to 2,592 s each on 8 vCPUs (Intel Xeon).", "PBEsol points that relax a cluster, with the search for lower states (first steps chosen on PET-OMat-S v1.0.0, corrected to them), in the DFT code (132 atoms): 1,064 s on 16 vCPUs (AMD EPYC).", "rev-vdW-DF2 points that relax a cluster, with the search for lower states (first steps chosen on PET-OMat-S v1.0.0, corrected to them), in the DFT code (132 atoms): 1,720 s on 16 vCPUs (AMD EPYC).", "HSE06+D3(BJ) single point, with no result as it passed its time limit: 28,804 s on 32 vCPUs (Intel Xeon).", "HSE06+D3(BJ) single point of a cluster on its slab, with the search for lower states, in the DFT code (132 atoms): 22,169 s on 60 vCPUs (Intel Xeon)."]}